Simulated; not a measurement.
{"property": "how strain changes a point defect's energies", "host": "diamond", "formula": "C", "defect": "Al on a site of C paired with Be on a site of C", "symbol": "Al_C–Be_C", "method": "Plane-wave PAW DFT, in a supercell of 256 sites with one k-point away from Γ, Gaussian smearing of 0.01 eV and no symmetry, at 0 K and without vibrations, dispersion or spin–orbit coupling. Each charge starts from its own lowest site, structure and spin, which a search of many sites, rebonded shapes and random moves had found in r²SCAN and HSE06, without strain and with an older build. Other low shapes or spins were tried again here, and any that came lower was taken. HSE06 relaxed the atoms to 0.005 eV/Å without strain, and to 0.01 at each strain of the series. DD-r²SCAN and r²SCAN each moved the atoms again, without strain. Each method has its own lattice and elastic constants, and its cutoff's middle is 390 eV in HSE06, 450 eV in DD-r²SCAN and 450 eV in r²SCAN. DD-r²SCAN is a dielectric-dependent global hybrid on r²SCAN, whose 17.3% of exact exchange is the inverse of r²SCAN's optical permittivity. G₀W₀ gives only the slope of the host's gap, on r²SCAN's orbitals and lattice and among 6×6×6 k-points. Each relaxed cell was searched for lower electronic states, with an open shell's net spin held. A strained one starts from the unstrained structure and magnetic order, so another form may come lower under strain. Dipoles come from the stress less the perfect supercell's, averaged over the defect's own symmetry. Charged formation energies have Kumagai and Oba's correction, with r²SCAN's static permittivity and its slope in the strain. Their dipoles take the band edge's own slope, in place of the program's estimated offset.", "known_error": "Against measurements, and as a share of their mean size, HSE06 missed the volumes of 12 dopants in Si, Ge, GaAs and diamond by 20% on average, the pressure shifts of 16 levels in Si, Ge, GaAs and InP by 19%, and the traceless dipoles of 6 defects in Si and diamond by 26%, with every clear sign right. Most of those levels' shifts are largely the band's own. No other host was checked, and so no oxide or nitride.", "definitions": "Strain and stress are positive in tension. The conventional cell's a lies along x and its b in the plane of x and y, and tensors are listed as xx, yy, zz, yz, xz and xy. The elastic dipole is minus the formation energy's slope in the strain, with the atoms' chemical potentials fixed. The relaxation volume is that energy's slope in the pressure, where 1 Å³ is 6.24 meV/GPa. It's the crystal's change of volume at a fixed number of sites. An atom's listed neighbours are only its nearest, and may leave out bonds that are over about a tenth longer. A charged defect's values depend on where its electrons go, and have the Fermi level tied to the valence band's top unless they name the conduction band. Where a strain splits either edge, dipoles and slopes take its mean, while the series takes the highest valence state and the lowest conduction one. Under biaxial strain the crystal is a film on the named plane with a free face, and under uniaxial stress a bar along the named direction with free sides, both by linear elasticity. Slopes are for the printed orientation under each equivalent plane or direction. The series takes at each sign the one that lowers the energy most, as if the defect could turn. Each charge is oriented and turned by itself, so the difference of two charges' printed slopes needn't be a level's.", "notes": [], "host_crystal": {"space_group": "Fd-3m", "a_b_c_Å": {"HSE06": [3.545, 3.545, 3.545], "DD-r²SCAN": [3.546, 3.546, 3.546], "r²SCAN": [3.56, 3.56, 3.56]}, "volume_per_atom_Å3": {"HSE06": 5.57, "DD-r²SCAN": 5.57, "r²SCAN": 5.64}, "bulk_modulus_GPa": {"HSE06": 471, "DD-r²SCAN": 471, "r²SCAN": 451}, "elastic_constants_in_HSE06_GPa": {"C11": 1138, "C12": 137, "C44": 609}, "band_gap_eV": {"HSE06": 5.33, "DD-r²SCAN": 5.62, "r²SCAN": 4.36}, "gap_under_pressure_meV_per_GPa": {"HSE06": 5.3, "DD-r²SCAN": 5.4, "r²SCAN": 5.1, "G₀W₀": 6.2}, "dipole_to_add_per_unit_charge_for_the_conduction_band_in_HSE06_eV": [2.5, 2.5, 2.5, 0.0, 0.0, 0.0]}, "states": [{"charge": 1, "net_spin_μB": 2, "structure_in_HSE06": {"point_group_within_0.04_Å": "3m", "in_words": "One Be lies between the sites, with 3 C at 1.65 Å, 3 C at 1.83 Å and 1 Al at 1.93 Å. One Al has 1 Be at 1.93 Å and 6 C at 1.97 to 2.12 Å, and lies 0.61 Å from a site of C, which in the perfect crystal has 4 neighbours at a mean 1.53 Å. A site of C, which in the perfect crystal has 4 neighbours at a mean 1.53 Å, is empty, with 1 Al at 0.93 Å and 3 C at 1.65 Å from its middle. The largest moments, in μB, are 0.29 on C, 0.29 on C, 0.29 on C and 0.15 on Al.", "nearest_atoms_Å": ["Be -0.56 0.56 -0.56", "Al 0.55 -0.55 0.55", "C -0.91 -1.02 -0.91", "C 1.02 0.91 -0.91", "C -0.91 0.91 1.02", "C -1.78 1.78 0.04", "C -1.78 -0.04 -1.78", "C 0.04 1.78 -1.78", "C -0.09 -1.87 1.87", "C 1.87 0.09 1.87", "C 1.87 -1.87 -0.09"]}, "Bader_charges_and_volumes_in_HSE06": "Be +1.66 e and 1.2 Å³; Al +2.38 e and 3.4 Å³", "elastic_dipole_eV": {"HSE06": [27.2, 27.2, 27.2, 7.8, -7.8, 7.8], "DD-r²SCAN": [27.4, 27.4, 27.4, 7.9, -7.9, 7.9], "r²SCAN": [26.8, 26.8, 26.8, 8.1, -8.1, 8.1]}, "relaxation_volume_Å3": {"HSE06": 9.3, "DD-r²SCAN": 9.3, "r²SCAN": 9.5}, "relaxation_volume_with_the_Fermi_level_at_the_conduction_band_Å3": {"HSE06": 10.1, "DD-r²SCAN": 10.2, "r²SCAN": 10.3}, "slopes_of_the_formation_energy": {"meV_per_%_of_biaxial_strain": {"(0 0 1), (0 1 0), (1 0 0)": {"HSE06": -479, "DD-r²SCAN": -487, "r²SCAN": -478}}, "meV_per_%_of_strain_under_uniaxial_stress": {"[1 1 0], [1 0 -1], [0 1 1]": {"HSE06": -316, "DD-r²SCAN": -320, "r²SCAN": -318}, "[1 -1 0], [1 0 1], [0 1 -1]": {"HSE06": -158, "DD-r²SCAN": -161, "r²SCAN": -154}}}}, {"charge": 0, "net_spin_μB": 1, "structure_in_HSE06": {"point_group_within_0.04_Å": "m", "in_words": "One Be lies between the sites, with 3 C at 1.63 to 1.64 Å, 3 C at 1.87 to 1.88 Å and 1 Al at 1.93 Å. One Al has 3 C at 1.88 to 1.98 Å, 1 Be at 1.93 Å and 3 C at 2.14 to 2.19 Å, and lies 0.52 Å from a site of C, which in the perfect crystal has 4 neighbours at a mean 1.53 Å. A site of C, which in the perfect crystal has 4 neighbours at a mean 1.53 Å, is empty, with 1 Al at 1.02 Å and 3 C at 1.65 Å from its middle. The largest moments, in μB, are 0.32 on C.", "nearest_atoms_Å": ["Be -0.56 0.54 -0.54", "Al 0.59 -0.56 0.55", "C -0.95 -0.99 -0.94", "C -0.95 0.94 0.99", "C 0.97 0.94 -0.94", "C -1.82 1.81 0.02", "C -1.82 -0.02 -1.81", "C 1.78 0.12 1.84", "C 0.00 1.81 -1.81", "C 1.78 -1.84 -0.12", "C -0.14 -1.85 1.85"]}, "Bader_charges_and_volumes_in_HSE06": "Be +1.65 e and 1.2 Å³; Al +2.40 e and 3.3 Å³", "elastic_dipole_eV": {"HSE06": [23.8, 29.6, 29.6, 11.8, -8.1, 8.1], "DD-r²SCAN": [23.8, 29.9, 29.9, 11.9, -8.2, 8.2], "r²SCAN": [23.5, 29.0, 29.0, 11.7, -8.1, 8.1]}, "relaxation_volume_Å3": {"HSE06": 9.4, "DD-r²SCAN": 9.5, "r²SCAN": 9.7}, "slopes_of_the_formation_energy": {"meV_per_%_of_biaxial_strain": {"(0 0 1), (0 1 0)": {"HSE06": -463, "DD-r²SCAN": -470, "r²SCAN": -463}, "(1 0 0)": {"HSE06": -535, "DD-r²SCAN": -545, "r²SCAN": -530}}, "meV_per_%_of_strain_under_uniaxial_stress": {"[1 1 0], [1 0 -1]": {"HSE06": -311, "DD-r²SCAN": -315, "r²SCAN": -311}, "[1 -1 0], [1 0 1]": {"HSE06": -148, "DD-r²SCAN": -150, "r²SCAN": -146}, "[0 1 1]": {"HSE06": -384, "DD-r²SCAN": -390, "r²SCAN": -380}, "[0 1 -1]": {"HSE06": -145, "DD-r²SCAN": -149, "r²SCAN": -143}}}}, {"charge": -1, "net_spin_μB": 0, "structure_in_HSE06": {"point_group_within_0.04_Å": "3m", "in_words": "One Be lies between the sites, with 3 C at 1.61 Å, 3 C at 1.92 Å and 1 Al at 1.95 Å. One Al has 3 C at 1.85 Å and 1 Be at 1.95 Å, and lies 0.42 Å from a site of C, which in the perfect crystal has 4 neighbours at a mean 1.53 Å. A site of C, which in the perfect crystal has 4 neighbours at a mean 1.53 Å, is empty, with 1 Al at 1.12 Å and 3 C at 1.65 Å from its middle.", "nearest_atoms_Å": ["Be 0.54 0.54 0.54", "Al -0.59 -0.59 -0.59", "C 0.98 -0.95 0.98", "C -0.95 0.98 0.98", "C 0.98 0.98 -0.95", "C 0.18 -1.78 -1.78", "C -1.78 0.18 -1.78", "C -1.78 -1.78 0.18", "C 1.85 0.02 1.85", "C 0.02 1.85 1.85", "C 1.85 1.85 0.02"]}, "Bader_charges_and_volumes_in_HSE06": "Be +1.63 e and 1.3 Å³; Al +2.41 e and 3.2 Å³", "elastic_dipole_eV": {"HSE06": [29.1, 29.1, 29.1, -10.9, -10.9, -10.9], "DD-r²SCAN": [29.2, 29.2, 29.2, -11.1, -11.1, -11.1], "r²SCAN": [28.4, 28.4, 28.4, -10.7, -10.7, -10.7]}, "relaxation_volume_Å3": {"HSE06": 9.9, "DD-r²SCAN": 9.9, "r²SCAN": 10.1}, "relaxation_volume_with_the_Fermi_level_at_the_conduction_band_Å3": {"HSE06": 9.0, "DD-r²SCAN": 9.1, "r²SCAN": 9.3}, "slopes_of_the_formation_energy": {"meV_per_%_of_biaxial_strain": {"(0 0 1), (0 1 0), (1 0 0)": {"HSE06": -511, "DD-r²SCAN": -519, "r²SCAN": -507}}, "meV_per_%_of_strain_under_uniaxial_stress": {"[1 1 0], [0 1 1], [1 0 1]": {"HSE06": -143, "DD-r²SCAN": -145, "r²SCAN": -141}, "[1 -1 0], [1 0 -1], [0 1 -1]": {"HSE06": -363, "DD-r²SCAN": -369, "r²SCAN": -359}}}}], "levels": [{"transition": "(+1/0)", "above_the_valence_band_eV": {"HSE06": 0.54, "DD-r²SCAN": 0.66, "r²SCAN": 0.17}, "growth_of_its_distance_from_the_valence_band_meV_per_GPa": {"HSE06": 1, "DD-r²SCAN": 1, "r²SCAN": 1}, "growth_of_its_distance_from_the_conduction_band_meV_per_GPa": {"HSE06": 4, "DD-r²SCAN": 4, "r²SCAN": 4}}, {"transition": "(0/-1)", "above_the_valence_band_eV": {"HSE06": 1.28, "DD-r²SCAN": 1.4, "r²SCAN": 0.91}, "growth_of_its_distance_from_the_valence_band_meV_per_GPa": {"HSE06": 3, "DD-r²SCAN": 3, "r²SCAN": 3}, "growth_of_its_distance_from_the_conduction_band_meV_per_GPa": {"HSE06": 2, "DD-r²SCAN": 3, "r²SCAN": 2}}], "agreement_of_the_methods": "Each of the defect's volumes and slopes has 3 methods. Of the 18 that aren't close to zero, they agree on every sign, and their range is a median 2% of the largest size.", "series_in_HSE06": {"hydrostatic_pressure": {"volume_change_%": [-1.5, 0.0, 1.5], "pressure_GPa": [7.27, 0.0, -6.85], "band_gap_eV": [5.365, 5.327, 5.29], "charge_+1": {"change_in_formation_energy_meV": [410, 0, -406], "the_same_at_the_conduction_band_meV": [448, 0, -443], "mean_distance_from_Be_to_its_6_nearest_C_Å": [1.733, 1.743, 1.753], "mean_distance_from_Al_to_its_1_nearest_Be_Å": [1.918, 1.925, 1.932]}, "charge_0": {"change_in_formation_energy_meV": [417, 0, -414], "mean_distance_from_Be_to_its_3_nearest_C_Å": [1.625, 1.631, 1.638], "mean_distance_from_Al_to_its_3_nearest_C_Å": [1.904, 1.911, 1.919]}, "charge_-1": {"change_in_formation_energy_meV": [438, 0, -436], "mean_distance_from_Be_to_its_3_nearest_C_Å": [1.607, 1.613, 1.62], "mean_distance_from_Al_to_its_3_nearest_C_Å": [1.848, 1.854, 1.86]}, "(+1/0)_above_the_valence_band_eV": [0.543, 0.536, 0.528], "(0/-1)_above_the_valence_band_eV": [1.305, 1.284, 1.263]}, "biaxial_strain_on_(0 0 1)_unless_another_is_named": {"strain_%": [-2.0, -1.0, 0.0, 1.0, 2.0], "stress_GPa": [-26.75, -12.89, 0.0, 11.97, 23.08], "volume_change_per_unit_strain": 1.76, "band_gap_eV": [5.068, 5.2, 5.327, 4.951, 4.59], "rise_of_the_valence_top_beyond_its_mean_slope_meV": [146, 69, 0, 130, 254], "what_spin–orbit_coupling_would_add_to_that_rise_meV": [0, 0, 0, -5, -5], "charge_+1": {"change_in_formation_energy_meV": [1061, 538, 0, -358, -742], "the_same_at_the_conduction_band_meV": [802, 411, 0, -735, -1479], "mean_distance_from_Be_to_its_6_nearest_C_Å": [1.72, 1.731, 1.743, 1.755, 1.768], "mean_distance_from_Al_to_its_1_nearest_Be_Å": [1.908, 1.916, 1.925, 1.934, 1.943]}, "charge_0": {"plane": ["(0 0 1)", "(0 0 1)", null, "(1 0 0)", "(1 0 0)"], "change_in_formation_energy_meV": [830, 434, 0, -540, -1090], "mean_distance_from_Be_to_its_3_nearest_C_Å": [1.616, 1.624, 1.631, 1.639, 1.646], "mean_distance_from_Al_to_its_3_nearest_C_Å": [1.893, 1.902, 1.911, 1.921, 1.93]}, "charge_-1": {"change_in_formation_energy_meV": [850, 435, 0, -649, -1309], "mean_distance_from_Be_to_its_3_nearest_C_Å": [1.598, 1.606, 1.613, 1.621, 1.629], "mean_distance_from_Al_to_its_3_nearest_C_Å": [1.84, 1.847, 1.854, 1.86, 1.866]}, "(+1/0)_above_the_valence_band_eV": [0.305, 0.433, 0.536, 0.354, 0.187], "(0/-1)_above_the_valence_band_eV": [1.304, 1.286, 1.284, 1.175, 1.066]}, "uniaxial_stress_along_[1 1 0]_unless_another_is_named": {"strain_%": [-1.0, 0.0, 1.0], "stress_GPa": [-12.67, 0.0, 11.93], "volume_change_per_unit_strain": 0.87, "band_gap_eV": [5.246, 5.327, 5.129], "rise_of_the_valence_top_beyond_its_mean_slope_meV": [52, 0, 63], "what_spin–orbit_coupling_would_add_to_that_rise_meV": [-4, 0, -4], "charge_+1": {"direction": ["[1 -1 0]", null, "[1 1 0]"], "change_in_formation_energy_meV": [204, 0, -259], "the_same_at_the_conduction_band_meV": [123, 0, -457], "mean_distance_from_Be_to_its_6_nearest_C_Å": [1.738, 1.743, 1.75], "mean_distance_from_Al_to_its_1_nearest_Be_Å": [1.92, 1.925, 1.929]}, "charge_0": {"direction": ["[0 1 -1]", null, "[0 1 1]"], "change_in_formation_energy_meV": [138, 0, -383], "mean_distance_from_Be_to_its_3_nearest_C_Å": [1.63, 1.631, 1.638], "mean_distance_from_Al_to_its_3_nearest_C_Å": [1.905, 1.911, 1.915]}, "charge_-1": {"direction": ["[1 1 0]", null, "[1 -1 0]"], "change_in_formation_energy_meV": [82, 0, -427], "mean_distance_from_Be_to_its_3_nearest_C_Å": [1.613, 1.613, 1.62], "mean_distance_from_Al_to_its_3_nearest_C_Å": [1.851, 1.854, 1.858]}, "(+1/0)_above_the_valence_band_eV": [0.47, 0.536, 0.411], "(0/-1)_above_the_valence_band_eV": [1.228, 1.284, 1.241]}}, "run_times": ["HSE06 relaxation and search for lower states of the perfect supercell, in the DFT code (256 atoms): 571 s on 8 vCPUs (AMD EPYC).", "HSE06 relaxation and search for lower states, in the DFT code, 3 runs (256 atoms): 27 to 28 s each on one H100.", "HSE06 relaxations and searches for lower states under strain of the perfect supercell, in the DFT code, 5 runs (256 atoms): 35 to 60 s each on one H200.", "HSE06 relaxations and searches for lower states under strain of the perfect supercell, in the DFT code, 2 runs (256 atoms): 37 to 60 s each on one H100.", "HSE06 relaxations and searches for lower states under strain, in the DFT code, 3 runs (256 atoms): 130 to 148 s each on one H100.", "r²SCAN relaxation and search for lower states of the perfect supercell, in the DFT code (256 atoms): 114 s on 8 vCPUs (AMD EPYC).", "r²SCAN relaxation, in the DFT code, 5 runs (256 atoms): 47 to 308 s each on 8 vCPUs (AMD EPYC 9755, Intel Xeon 6975P-C).", "DD-r²SCAN relaxation and search for lower states of the perfect supercell, in the DFT code (256 atoms): 37 s on one H200.", "DD-r²SCAN relaxation and search for lower states, in the DFT code, 3 runs (256 atoms): 34 to 36 s each on one H100.", "r²SCAN relaxation and search for lower states, in the DFT code, 3 runs (256 atoms): 143 to 275 s each on 8 vCPUs (AMD EPYC 9755)."]}